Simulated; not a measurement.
{"series": "Wet etching by HF with H₃O⁺, with 3 further water molecules: Si–OSiH₃, with OH or NH₂ on the centre", "what_changes": "the number of NH₂ groups on the centre", "about": "These values are gathered from the members' own records, and the series may have further members that aren't given here. A pair of members is compared in the methods that have both. The methods disagree on it if two put it in opposite orders, each by more than any stated margin, and it's otherwise too close to tell if one is within that margin. Signs are counted likewise. A percentage is null where the mean size is within the margin. Agreement between methods doesn't show that they're right.", "quantities": [{"quantity": "the free-energy barrier at 25 °C, in kJ/mol, as the largest rise from the separate reactants, their complex or an intermediate", "methods_and_checks": ["Each cluster is a free molecule, whose name gives the bond that breaks after a dash, or as atoms 1 and 2 of its SMILES, and one step's rate isn't a film's etch rate. The functionals' values are def2-TZVPD single points by PySCF 2.15.1, in SMD water unless another continuum is named, on B3LYP-D4's structures, which a learned potential proposed, and with B3LYP-D4's vibrations. Any CCSD(T) is Psi4 1.11's DLPNO, with MP2's correction to the basis limit and ωB97M-V's solvation. The separate reactants are the cluster alone, and the etchant with its waters, each at 1 mol/L but for water, which is pure. Every method's barrier is along the path whose top is the lowest found by ωB97M-V, though it may start from a minimum beside that path, and every method's highest free energy is on that same path, which needn't be the lowest by the other methods. These calculations missed their check against measurements. ωB97M-V's barriers are 13 kJ/mol (17%) off on average for molecules in water, and order 49 of 53 clearly different pairs rightly, but its differences are about as far off as the measured ones are large. Against films' etch rates it's 27 kJ/mol (30%) off for Si, Ge and their compounds, and 44 (54%) too low for metals' oxides. It orders only 24 of 35 clear pairs of films rightly, and wrongly makes nitride faster than silica in dilute HF, and Ge slower than Si in H₂O₂.", "The etchant's parts start together, and the cost of bringing them together from a dilute bath is left out."]}, {"quantity": "the path's highest free energy above the separate reactants at 25 °C, in kJ/mol", "methods_and_checks": ["Each cluster is a free molecule, whose name gives the bond that breaks after a dash, or as atoms 1 and 2 of its SMILES, and one step's rate isn't a film's etch rate. The functionals' values are def2-TZVPD single points by PySCF 2.15.1, in SMD water unless another continuum is named, on B3LYP-D4's structures, which a learned potential proposed, and with B3LYP-D4's vibrations. Any CCSD(T) is Psi4 1.11's DLPNO, with MP2's correction to the basis limit and ωB97M-V's solvation. The separate reactants are the cluster alone, and the etchant with its waters, each at 1 mol/L but for water, which is pure. Every method's barrier is along the path whose top is the lowest found by ωB97M-V, though it may start from a minimum beside that path, and every method's highest free energy is on that same path, which needn't be the lowest by the other methods. These calculations missed their check against measurements. ωB97M-V's barriers are 13 kJ/mol (17%) off on average for molecules in water, and order 49 of 53 clearly different pairs rightly, but its differences are about as far off as the measured ones are large. Against films' etch rates it's 27 kJ/mol (30%) off for Si, Ge and their compounds, and 44 (54%) too low for metals' oxides. It orders only 24 of 35 clear pairs of films rightly, and wrongly makes nitride faster than silica in dilute HF, and Ge slower than Si in H₂O₂.", "The etchant's parts start together, and the cost of bringing them together from a dilute bath is left out."], "members": [{"member": "Si(OH)₃–OSiH₃", "ωB97M-V": 62.5, "PBE0-D3(BJ)": 65.8, "r²SCAN-D4": 60.1, "LC-ωPBE-D3(BJ)": 67.4, "CCSD(T)": 70.0, "ωB97M-V in C-PCM": 73.5}, {"member": "Si(NH₂)(OH)₂–OSiH₃", "ωB97M-V": -5.6, "PBE0-D3(BJ)": -1.8, "r²SCAN-D4": -7.1, "LC-ωPBE-D3(BJ)": -2.4, "ωB97M-V in C-PCM": -12.3}, {"member": "Si(NH₂)₂(OH)–OSiH₃", "ωB97M-V": -11.8, "PBE0-D3(BJ)": -9.0, "r²SCAN-D4": -13.8, "LC-ωPBE-D3(BJ)": -7.5, "ωB97M-V in C-PCM": -16.9}, {"member": "Si(NH₂)₃–OSiH₃", "ωB97M-V": -21.0, "PBE0-D3(BJ)": -20.0, "r²SCAN-D4": -22.1, "LC-ωPBE-D3(BJ)": -20.7, "ωB97M-V in C-PCM": -28.5}], "agreement": {"margin": 4.0, "all methods": {"on_each_member's_sign": {"agree": 3, "disagree": 0, "too_close_to_tell": 1}, "on_each_pair's_order": {"agree": 6, "disagree": 0}}, "PBE0-D3(BJ) against ωB97M-V": {"on_each_member's_sign": {"agree": 3, "disagree": 0, "too_close_to_tell": 1}, "on_each_pair's_order": {"agree": 6, "disagree": 0}, "mean_difference": 2.72, "mean_absolute_difference_as_percent_of_the_mean_size": 10.8, "mean_absolute_difference_in_changes_between_members_as_percent_of_their_mean_size": 3.5}, "r²SCAN-D4 against ωB97M-V": {"on_each_member's_sign": {"agree": 4, "disagree": 0}, "on_each_pair's_order": {"agree": 6, "disagree": 0}, "mean_difference": -1.75, "mean_absolute_difference_as_percent_of_the_mean_size": 6.9, "mean_absolute_difference_in_changes_between_members_as_percent_of_their_mean_size": 1.7}, "LC-ωPBE-D3(BJ) against ωB97M-V": {"on_each_member's_sign": {"agree": 3, "disagree": 0, "too_close_to_tell": 1}, "on_each_pair's_order": {"agree": 6, "disagree": 0}, "mean_difference": 3.18, "mean_absolute_difference_as_percent_of_the_mean_size": 12.6, "mean_absolute_difference_in_changes_between_members_as_percent_of_their_mean_size": 5.8}, "ωB97M-V in C-PCM against ωB97M-V": {"on_each_member's_sign": {"agree": 4, "disagree": 0}, "on_each_pair's_order": {"agree": 6, "disagree": 0}, "mean_difference": -2.07, "mean_absolute_difference_as_percent_of_the_mean_size": 30.0, "mean_absolute_difference_in_changes_between_members_as_percent_of_their_mean_size": 22.2}}}]}